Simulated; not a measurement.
{"formula": "FrBrCl2", "space_group": "R-3m", "property": "orbital make-up of the electronic states", "method": {"name": "r²SCAN+rVV10, with Löwdin's projections of the states", "program": "our DFT code", "known_error": "In our tests on 61 crystals, our DFT code and VASP agreed within 0.05 eV on a centre and 1 point on a share nine times in ten, but another choice of orbitals often changes a share by 10 to 60% of itself, and typically moves a centre by 0.1 eV, or by 0.3 for an early metal's d and 0.7 for a metal's p."}, "notes": ["Our DFT code projects the states on free atoms' orbitals, made orthogonal by Löwdin's method, and our own script averages over energy, so counts and shares are approximate.", "A shell's centre is the mean energy of the middle 80% of its filled states, over all its element's atoms, and its marks are the means around their 10% and 90% points. Its count includes its share of the bonds, so a formally empty shell has one too.", "Energies are from the valence-band top, and states are counted down to −17 eV. A shell may have gaps between its marks, so its centre is a mean and needn't be a level. Weight in a distant band can pull a mark far out, and the centre too.", "The shares of the highest filled and the lowest empty state are means over any states that are degenerate with them. Those within 0.3 eV can differ, since a flatter band nearby can outweigh that state.", "The rest of the states lies in shells that aren't named, such as most elements' outer s, or in no orbital, as between the atoms. Most metals' empty p shells aren't projected on, so their neighbours' counts and shares take in part of that weight.", "These states are calculated without spin–orbit coupling, which would split Br 4p.", "The remaining notes are on the crystal's structure and ground state.", "Nearly all the compounds of Fr from which the hull is built are copies of like elements' compounds, so a missing competing phase is likelier than usual.", "The gap of a halide in r²SCAN+rVV10 is typically 25 to 35% too narrow, by our tests."], "structure": {"cell": {"a": 6.23, "c": 11.828}, "sites": [["Fr", "3a", 0, 0, 0], ["Br", "3b", 0, 0, 0.5], ["Cl", "6c", 0, 0, 0.2965]], "relaxed_in": "r²SCAN+rVV10", "starting_structure": "a guess, made by putting other elements into another crystal's structure, with its cell estimated from like compounds, by learned potentials and a fit to DFT's volumes"}, "values": {"filled_shells": {"Br 4p": {"electrons_per_atom": 4.9, "centre_eV": -2.01, "lower_mark_eV": -5.0, "upper_mark_eV": -0.2}, "Cl 3p": {"electrons_per_atom": 5.4, "centre_eV": -1.55, "lower_mark_eV": -4.2, "upper_mark_eV": -0.4}}, "shares_within_0.3_eV_of_the_valence_band_top_percent": {"Br 4p": 50, "Cl 3p": 49, "the rest": 1}, "shares_within_0.3_eV_of_the_conduction_band_bottom_percent": {"Br 4p": 47, "Cl 3p": 43, "the rest": 9}, "shares_of_the_highest_filled_state_percent": {"Br 4p": 51, "Cl 3p": 48, "the rest": 1}, "shares_of_the_lowest_empty_state_percent": {"Br 4p": 45, "Cl 3p": 39, "the rest": 16}}, "ground_state": {"method": "r²SCAN+rVV10", "program": "our DFT code", "energy_above_hull_meV_per_atom": 0, "magnetic_order": "none"}, "run_times": {"this_property": ["Our DFT code, r²SCAN+rVV10 single point with density of states (4 atoms, 5×5×5 k-mesh, 12×12×12 k-mesh for the density of states): 11 s on 4 vCPUs (AMD EPYC)."]}}